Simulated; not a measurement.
{"material": "P6₃/mmc GaS(0001) on 6H SiC(0001)B", "family": "junctions of semiconductors and insulators", "design": {"substrate": "SiC 6H", "film": "GaS", "fit": 1}, "method": "One abrupt interface between two stoichiometric slabs in vacuum, at 0 K, with the film strained to the substrate. Indices are on the axes of each space group's standard setting. Each crystal was relaxed beforehand in r²SCAN+rVV10 in VASP. The learned potential PET-MAD ranked its faces and endings, and with D3 chose the arrangement, and but for magnetic metals and some other magnets set the film's thinning and inner displacements and each slab's far face, which DFT holds as they are. r²SCAN+rVV10 in our DFT code (PAW, 480 eV, dipole correction) relaxed up to 6 Å on each side of the interface, and the same atoms of each slab alone, for up to three pairs of endings. The values are those of the pair with the highest work of separation less the cost of its two cuts, which is the potential's less what the bare slabs gain in DFT. Band edges are those of the unstrained bulk crystals in HSE06, plus any spin–orbit shift from r²SCAN in VASP, lined up by the atoms' potentials in each slab's middle, and followed to the interface along any field there.", "check_against_measurements": {"summary": "The valence offsets were compared with published measurements on 103 pairs, whatever face was measured, and the conduction offsets on 40, many of them derived from measured gaps. They were 0.91 and 0.93 eV off (root mean square). Half of the valence offsets were within 0.38 eV, but 19 missed by over 1 eV, and the worst by 3.9 eV. Sorted afterwards, those with a face that is said to be made neutral by a partly filled plane, or with a warning of a field, did no better than predicting no change, and those with a gap of over 6 eV were about 1.2 eV off. The work and the dipole are unchecked. About a fifth of the library was added after this comparison: most of its magnets, ordered alloys and semimetals, every crystal of over 24 atoms, and those with Pr, Nd or a noble gas.", "properties": {"valence offset": {"bar": "missed, with a mean error in a change of 0.92 eV, against a bar of 0.35 and 1.76 for predicting no change", "least_change_taken_as_resolved": "0.95 eV"}, "conduction offset": {"bar": "missed, with a mean error in a change of 0.70 eV, against a bar of 0.35 and 1.42 for predicting no change", "least_change_taken_as_resolved": "0.95 eV"}}}, "warnings": ["Nothing tests how far the two crystals would react in time, or whether this interface could be grown. Other faces, endings or oxygen contents can give very different values."], "caution": "Some of these results are doubtful; see the notes after them.", "substrate": {"formula": "SiC", "space_group": "P6_3mc (6H)", "lattice_lengths_A": [3.074, 3.074, 15.086], "face": "(0001)B", "cells_in_the_ending": 4, "outer_planes_before_relaxing": "Si, C₄ at 1.9 Å, Si₄ at 2.5 Å", "on_the_relaxed_bare_face": "each element's outermost atom lies at a depth of 0.0 Å for Si and 0.9 Å for C", "hse06_gap_eV": 2.91, "r2scan_rvv10_gap_without_spin_orbit_coupling_eV": 2.36, "spin_orbit_coupling_included": false, "bare_ionisation_energy_eV": 5.86, "bare_electron_affinity_eV": 2.94}, "film": {"formula": "GaS", "space_group": "P6_3/mmc", "lattice_lengths_A": [3.578, 3.578, 15.471], "face": "(0001)", "cells_in_the_ending": 1, "outer_planes_before_relaxing": "S, Ga at 1.1 Å", "on_the_relaxed_bare_face": "each element's outermost atom lies at a depth of 0.0 Å for S and 1.1 Å for Ga", "note": "The lattice lengths are the unstrained crystal's, and the bare levels the strained film's.", "hse06_gap_eV": 2.28, "r2scan_rvv10_gap_without_spin_orbit_coupling_eV": 1.82, "spin_orbit_coupling_included": true, "bare_ionisation_energy_eV": 6.06, "bare_electron_affinity_eV": 3.78}, "fit": "3 cells of GaS(0001) on 4 of SiC(0001)B, with [01-10] along [11-20], in 32.7 Å² and 108 atoms; the film is strained by −0.8% and −0.8% in the plane and +0.7% along its normal", "values": {"valence_offset_eV": -0.97, "conduction_offset_eV": -1.6, "work_of_separation_J_per_m2": 0.51, "shortest_distance_across_A": 2.36, "interface_dipole_eV": -0.77, "alignment": "staggered (type II), with the lower conduction edge in GaS and the higher valence edge in SiC"}, "standard_errors": {"valence_offset_eV": 0.11, "conduction_offset_eV": 0.11, "interface_dipole_eV": 0.11}, "definitions": {"valence_offset_eV": "The film's valence edge less the substrate's.", "conduction_offset_eV": "The film's conduction edge less the substrate's.", "work_of_separation_J_per_m2": "The energy to part the interface into two relaxed slabs, with the film still strained.", "shortest_distance_across_A": "The shortest distance between an atom of the substrate and one of the film.", "interface_dipole_eV": "How far joining raises the film's levels against the substrate's, from where a common vacuum level puts them.", "standard_errors": "Rough allowances for tied endings, a field in a slab, charge in r²SCAN's bands or a semimetal's gap on the k-mesh. They aren't statistical, and leave out the method's own error."}, "search": ["the learned potential PET-MAD, with D3's dispersion, relaxed 30 placings of 3 pairs of endings, and has a work of separation of 0.70 J/m² for this one", "SiC(0001)B is made neutral by a partly filled outer plane, and ends, before relaxing and in 4 cells of its face, in Si, C₄ at 1.9 Å, Si₄ at 2.5 Å", "GaS ends, before relaxing and in one cell of its face, in S, Ga at 1.1 Å"], "other_endings": ["in the same DFT with SiC ending in another arrangement of the same planes, which ranks 0.04 J/m² behind: valence offset −1.04 eV, conduction offset −1.68 eV, dipole −0.76 eV and work of separation 0.50 J/m², with a bare ionisation energy of 5.78 eV for SiC and S–Si nearest across (its joined cell's furthest atom, of Si, moved 2.03 Å; less sure, for a field in a slab, next to no gap in the joined cell, states deep in a bare slab's gap, a rearranged joined cell and a rearranged bare slab)", "in the same DFT with SiC ending in C₃, Si₄ at 0.6 Å, C₄ at 2.5 Å, which ranks 0.40 J/m² behind: valence offset −0.34 eV, conduction offset −0.98 eV, dipole −1.66 eV and work of separation 0.31 J/m², with a bare ionisation energy of 7.38 eV for SiC and S–C nearest across (its joined cell's furthest atom, of S, moved 0.30 Å; less sure, for a field in a slab, next to no gap in the joined cell and states deep in a bare slab's gap)"], "bonding": "shortest distance across 2.36 Å (S–Si, the film's atom first); contacts within 1.17 times their covalent radii and 0.7 Å of both atoms' shortest: S–Si 3.1 per nm² at 2.36 Å", "structure": {"cell_A": [[6.149, 0.0, 0.0], [-3.074, 5.325, 0.0], [0.0, 0.0, 57.6]], "symbols": "Si Si Si C C C C Si Si Si Si C C C C Si Si Si Si C C C C Si Si Si Si C C C C Si Si Si Si C C C C Si Si Si Si C C C C Si Si Si Si C C C C Si Si Si Si C C C C Si Si Si Si C C C C Si S Ga Ga S S Ga Ga S S Ga Ga S S Ga Ga S S Ga Ga S S Ga Ga S S Ga Ga S S Ga Ga S S Ga Ga S", "substrate_atoms": 72, "positions_from_the_learned_potential_A": [[1.49, 4.41, 6.92], [-1.49, 4.41, 6.92], [0.0, 1.83, 6.92], [6.15, 0.0, 7.15], [-1.52, 2.67, 7.18], [-0.0, 5.31, 7.17], [1.52, 2.67, 7.17], [0.0, 0.0, 9.15], [4.59, 2.65, 9.04], [3.07, 0.03, 9.04], [1.56, 2.65, 9.04], [1.53, 4.44, 9.68], [3.07, 1.78, 9.7], [-1.53, 4.44, 9.68], [0.0, 1.78, 9.68], [1.54, 4.44, 11.58], [3.07, 1.77, 11.58], [-1.54, 4.44, 11.58], [-0.0, 1.77, 11.58], [4.61, 0.89, 12.21], [3.07, 3.55, 12.21], [1.54, 0.89, 12.21], [-0.0, 3.55, 12.21], [4.61, 0.89, 14.1], [3.07, 3.55, 14.1], [1.54, 0.89, 14.1], [-0.0, 3.55, 14.1], [0.0, 0.0, 14.72], [-1.54, 2.66, 14.72], [3.07, -0.0, 14.72], [1.54, 2.66, 14.72], [0.0, 0.0, 16.61], [-1.54, 2.66, 16.61], [3.07, -0.0, 16.61], [1.54, 2.66, 16.61], [4.61, 0.89, 17.24], [3.07, 3.55, 17.24], [1.54, 0.89, 17.24], [-0.0, 3.55, 17.24], [4.61, 0.89, 19.13], [3.07, 3.55, 19.13], [1.54, 0.89, 19.13], [-0.0, 3.55, 19.13], [1.54, 4.44, 19.75], [3.07, 1.77, 19.75], [-1.54, 4.44, 19.75], [-0.0, 1.77, 19.75], [1.54, 4.44, 21.64], [3.07, 1.77, 21.64], [-1.54, 4.44, 21.64], [-0.0, 1.77, 21.64], [0.0, 0.0, 22.26], [-1.54, 2.66, 22.26], [3.07, -0.0, 22.26], [1.54, 2.66, 22.26], [3.06, 5.32, 24.17], [4.61, 2.66, 24.13], [0.01, 5.32, 24.17], [1.54, 2.68, 24.17], [1.54, 4.44, 24.91], [3.08, 1.78, 24.73], [-1.54, 4.43, 24.73], [-0.01, 1.78, 24.73], [1.54, 4.44, 26.97], [3.0, 1.73, 26.6], [-1.54, 4.52, 26.6], [0.07, 1.73, 26.6], [4.61, 1.01, 27.33], [3.18, 3.49, 27.33], [1.54, 0.89, 27.13], [-0.1, 3.49, 27.33], [-1.54, 2.66, 28.26], [1.53, 0.89, 50.68], [0.5, 2.66, 49.59], [0.5, 2.66, 47.14], [1.53, 0.89, 46.06], [0.5, 2.66, 42.88], [1.53, 0.88, 41.79], [1.53, 0.89, 39.36], [0.5, 2.66, 38.27], [1.53, 0.88, 35.09], [0.51, 2.66, 34.02], [0.63, 2.64, 31.58], [1.53, 0.88, 30.37], [4.6, 2.66, 50.68], [3.58, 4.43, 49.59], [3.58, 4.44, 47.14], [4.6, 2.66, 46.06], [3.58, 4.43, 42.88], [4.6, 2.66, 41.79], [4.6, 2.66, 39.36], [3.58, 4.44, 38.27], [4.6, 2.66, 35.09], [3.58, 4.43, 34.02], [-2.62, 4.54, 31.58], [4.61, 2.66, 30.59], [1.53, 4.44, 50.68], [3.58, 0.88, 49.59], [3.58, 0.89, 47.14], [1.53, 4.44, 46.06], [3.58, 0.88, 42.88], [1.53, 4.43, 41.79], [1.53, 4.44, 39.36], [3.58, 0.89, 38.27], [1.53, 4.43, 35.09], [3.58, 0.89, 34.02], [3.51, 0.78, 31.57], [1.53, 4.43, 30.42]], "relaxed_positions_A": [[1.49, 4.41, 6.92], [-1.49, 4.41, 6.92], [0.0, 1.83, 6.92], [6.15, 0.0, 7.15], [-1.52, 2.67, 7.18], [-0.0, 5.31, 7.17], [1.52, 2.67, 7.17], [0.0, 0.0, 9.15], [4.59, 2.65, 9.04], [3.07, 0.03, 9.04], [1.56, 2.65, 9.04], [1.53, 4.44, 9.68], [3.07, 1.78, 9.7], [-1.53, 4.44, 9.68], [0.0, 1.78, 9.68], [1.54, 4.44, 11.58], [3.07, 1.77, 11.58], [-1.54, 4.44, 11.58], [0.0, 1.77, 11.58], [4.61, 0.89, 12.21], [3.07, 3.55, 12.21], [1.54, 0.89, 12.21], [0.0, 3.55, 12.21], [4.61, 0.89, 14.1], [3.07, 3.55, 14.1], [1.54, 0.89, 14.1], [0.0, 3.55, 14.1], [0.0, 0.0, 14.72], [-1.54, 2.66, 14.72], [3.07, 0.0, 14.72], [1.54, 2.66, 14.72], [0.0, 0.0, 16.61], [-1.54, 2.66, 16.61], [3.07, 0.0, 16.61], [1.54, 2.66, 16.61], [4.61, 0.89, 17.24], [3.07, 3.55, 17.24], [1.54, 0.89, 17.24], [0.0, 3.55, 17.24], [4.61, 0.89, 19.13], [3.07, 3.55, 19.13], [1.54, 0.89, 19.13], [0.0, 3.55, 19.13], [1.54, 4.44, 19.75], [3.07, 1.77, 19.75], [-1.54, 4.44, 19.75], [0.0, 1.77, 19.75], [1.54, 4.44, 21.64], [3.07, 1.77, 21.64], [-1.54, 4.44, 21.64], [0.0, 1.77, 21.64], [0.0, 0.0, 22.26], [-1.54, 2.66, 22.26], [3.07, 0.0, 22.26], [1.54, 2.66, 22.26], [3.06, 5.32, 24.17], [4.61, 2.66, 24.14], [0.01, 5.32, 24.17], [1.54, 2.68, 24.17], [1.54, 4.44, 24.92], [3.08, 1.78, 24.74], [-1.54, 4.43, 24.74], [-0.01, 1.78, 24.74], [1.54, 4.44, 26.95], [3.0, 1.73, 26.61], [-1.54, 4.53, 26.61], [0.08, 1.73, 26.61], [4.61, 1.0, 27.34], [3.17, 3.5, 27.34], [1.54, 0.89, 27.21], [-0.1, 3.5, 27.34], [-1.54, 2.66, 28.22], [1.53, 0.88, 50.68], [0.51, 2.66, 49.59], [0.51, 2.66, 47.14], [1.53, 0.88, 46.06], [0.51, 2.66, 42.88], [1.53, 0.88, 41.79], [1.53, 0.88, 39.35], [0.51, 2.66, 38.27], [1.53, 0.88, 35.09], [0.51, 2.66, 34.01], [0.62, 2.64, 31.58], [1.53, 0.88, 30.37], [4.6, 2.66, 50.68], [3.58, 4.43, 49.59], [3.58, 4.43, 47.14], [4.6, 2.66, 46.06], [3.58, 4.43, 42.88], [4.61, 2.66, 41.79], [4.61, 2.66, 39.35], [3.58, 4.43, 38.27], [4.61, 2.66, 35.09], [3.58, 4.43, 34.01], [-2.6, 4.54, 31.58], [4.61, 2.66, 30.58], [1.53, 4.43, 50.68], [3.58, 0.88, 49.59], [3.58, 0.88, 47.14], [1.53, 4.43, 46.06], [3.58, 0.88, 42.88], [1.53, 4.43, 41.79], [1.53, 4.43, 39.35], [3.58, 0.88, 38.27], [1.53, 4.43, 35.09], [3.58, 0.88, 34.01], [3.51, 0.8, 31.58], [1.53, 4.43, 30.45]], "largest_force_eV_per_A": 0.073}, "notes_on_the_results": {"warnings": ["The slab of SiC carries a field, by which its levels are put 0.70 eV higher at the interface than in its middle. The values are less sure for that.", "Alone, the slab of SiC has states deep in its gap, as a face that isn't fully reconstructed does. Its bare levels, the dipole and the work may therefore be far from a real surface's, and so may the line-up where the crystals hardly bond.", "The joined cell has next to no gap in r²SCAN, so the offsets depend on how the states there are filled.", "The joined cell has rearranged, moving an atom of Si in SiC by 2.0 Å, and another search could end elsewhere.", "Alone, the slab of SiC has rearranged, moving an atom of Si by 2.0 Å, much as in the joined cell. Its bare levels are that slab's, and the work is measured against it."]}, "run_times": ["structure search with the learned potential PET-MAD and D3 (108 atoms): 288 s on 16 vCPUs (AMD EPYC).", "r²SCAN+rVV10 potentials and edges of a bulk crystal in our DFT code, 2 runs (8 to 12 atoms): 5 to 10 s each on 16 vCPUs (AMD EPYC).", "HSE06 band edges of a bulk crystal in our DFT code, 2 runs (8 to 12 atoms): 5 to 13 s each on 16 vCPUs (AMD EPYC, Intel Xeon).", "r²SCAN+rVV10 relaxation of a slab in our DFT code, 7 runs (36 to 108 atoms): 22 to 311 s each on 16 vCPUs (AMD EPYC).", "r²SCAN+rVV10 single point of a slab in our DFT code, 7 runs (36 to 108 atoms): 21 to 107 s each on 16 vCPUs (AMD EPYC, Intel Xeon)."]}